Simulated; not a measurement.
{"series": "Fe clusters on Mo(110)", "what_changes": "the number of atoms", "about": "These values are gathered from the members' own records, and the series may have further members that aren't given here. A pair of members is compared in the methods that have both. The methods disagree on it if two put it in opposite orders, each by more than any stated margin, and it's otherwise too close to tell if one is within that margin. Signs are counted likewise. A percentage is null where the mean size is within the margin. Agreement between methods doesn't show that they're right.", "quantities": [{"quantity": "binding of the last atom, against a lone adatom, in eV", "methods_and_checks": ["Slab DFT in our DFT code, on the lowest flat and heaped clusters that a search with learned potentials and DFT found. Each semilocal method relaxed those, and any hybrid's or VASP's values are single points. A positive binding is a gain. One that breaks or much stretches a bond of the slab counts as reacted, and is used only where no other was found, or where most clusters react. A cluster is heaped if an atom sits on top of others, or stands over 1.2 Å above one and clearly further from the slab, so an upright one counts. Any other is called flat, and can be tilted, puckered or even three-dimensional. Either may be a saddle. This method missed our own marks against measurements. In r²SCAN+rVV10, dimers' binding on metals had a median error of 47% (0.09 eV; always guessing the measured median gives 34%), too strong in 6 of 14, with the right sign in 10 of 11 changes over 0.1 eV. Lone atoms' binding, nearly all on metals, had a median error of 26% (0.53 eV; always guessing the measured median gives 15%), too strong in 21 of 26, with the right sign in 48 of 62 changes over 0.1 eV. Whether the flat cluster of six is the lower gave the observed wetting in 50 of 59 pairs, and wrongly said 'wets' in 9 and 'does not wet' in 0, while guessing that metals alone are wetted gets 50. No nitride, silica or passivated face was among these. The search can miss a form's lowest cluster, and the slab, its mesh or a sheet's cell can be too small. A search of twice the effort from another seed, on 25 random pairs whose surface mostly stays intact, ended over 0.1 eV lower for 8 of 129 structures and as much higher for 1 (by at most 1.2 eV, or 11% of that one's binding against free atoms). It found 6 forms that the first hadn't, and missed 3. With a denser mesh (and a metal one layer thicker) or a wider sheet, the binding per atom of 12 clusters of four against free atoms moved by at most 0.09 eV (2%). Heaped less flat moved by at most 0.11 eV (10% of its mean size), but for one case whose new search missed the lowest heap, by 2.0 eV."], "members": [{"member": "2 atoms", "r²SCAN+rVV10": 0.28, "RPBE": 0.24}, {"member": "3 atoms", "r²SCAN+rVV10": 0.45, "RPBE": 0.32}, {"member": "4 atoms", "r²SCAN+rVV10": 0.44, "RPBE": 0.46}, {"member": "5 atoms", "r²SCAN+rVV10": 0.4, "RPBE": 0.27}, {"member": "6 atoms", "r²SCAN+rVV10": 0.5, "RPBE": 0.48}], "agreement": {"margin": 0.05, "RPBE against r²SCAN+rVV10": {"on_each_member's_sign": {"agree": 5, "disagree": 0}, "on_each_pair's_order": {"agree": 4, "disagree": 0, "too_close_to_tell": 6}, "mean_difference": -0.06, "mean_absolute_difference_as_percent_of_the_mean_size": 16.4, "mean_absolute_difference_in_changes_between_members_as_percent_of_their_mean_size": 83.7}}}, {"quantity": "energy per atom over the bulk metal, in eV", "methods_and_checks": ["Slab DFT in our DFT code, on the lowest flat and heaped clusters that a search with learned potentials and DFT found. Each semilocal method relaxed those, and any hybrid's or VASP's values are single points. A positive binding is a gain. One that breaks or much stretches a bond of the slab counts as reacted, and is used only where no other was found, or where most clusters react. A cluster is heaped if an atom sits on top of others, or stands over 1.2 Å above one and clearly further from the slab, so an upright one counts. Any other is called flat, and can be tilted, puckered or even three-dimensional. Either may be a saddle. This method missed our own marks against measurements. In r²SCAN+rVV10, dimers' binding on metals had a median error of 47% (0.09 eV; always guessing the measured median gives 34%), too strong in 6 of 14, with the right sign in 10 of 11 changes over 0.1 eV. Lone atoms' binding, nearly all on metals, had a median error of 26% (0.53 eV; always guessing the measured median gives 15%), too strong in 21 of 26, with the right sign in 48 of 62 changes over 0.1 eV. Whether the flat cluster of six is the lower gave the observed wetting in 50 of 59 pairs, and wrongly said 'wets' in 9 and 'does not wet' in 0, while guessing that metals alone are wetted gets 50. No nitride, silica or passivated face was among these. The search can miss a form's lowest cluster, and the slab, its mesh or a sheet's cell can be too small. A search of twice the effort from another seed, on 25 random pairs whose surface mostly stays intact, ended over 0.1 eV lower for 8 of 129 structures and as much higher for 1 (by at most 1.2 eV, or 11% of that one's binding against free atoms). It found 6 forms that the first hadn't, and missed 3. With a denser mesh (and a metal one layer thicker) or a wider sheet, the binding per atom of 12 clusters of four against free atoms moved by at most 0.09 eV (2%). Heaped less flat moved by at most 0.11 eV (10% of its mean size), but for one case whose new search missed the lowest heap, by 2.0 eV."], "members": [{"member": "2 atoms", "r²SCAN+rVV10": 0.52, "RPBE": 0.38}, {"member": "3 atoms", "r²SCAN+rVV10": 0.42, "RPBE": 0.31}, {"member": "4 atoms", "r²SCAN+rVV10": 0.37, "RPBE": 0.24}, {"member": "5 atoms", "r²SCAN+rVV10": 0.35, "RPBE": 0.24}, {"member": "6 atoms", "r²SCAN+rVV10": 0.32, "RPBE": 0.2}], "agreement": {"margin": 0.04, "RPBE against r²SCAN+rVV10": {"on_each_member's_sign": {"agree": 5, "disagree": 0}, "on_each_pair's_order": {"agree": 7, "disagree": 0, "too_close_to_tell": 3}, "mean_difference": -0.122, "mean_absolute_difference_as_percent_of_the_mean_size": 30.8, "mean_absolute_difference_in_changes_between_members_as_percent_of_their_mean_size": 17.0}}}, {"quantity": "heaped less flat, for the whole cluster (positive if flat is lower), in eV", "methods_and_checks": ["Slab DFT in our DFT code, on the lowest flat and heaped clusters that a search with learned potentials and DFT found. Each semilocal method relaxed those, and any hybrid's or VASP's values are single points. A positive binding is a gain. One that breaks or much stretches a bond of the slab counts as reacted, and is used only where no other was found, or where most clusters react. A cluster is heaped if an atom sits on top of others, or stands over 1.2 Å above one and clearly further from the slab, so an upright one counts. Any other is called flat, and can be tilted, puckered or even three-dimensional. Either may be a saddle. This method missed our own marks against measurements. In r²SCAN+rVV10, dimers' binding on metals had a median error of 47% (0.09 eV; always guessing the measured median gives 34%), too strong in 6 of 14, with the right sign in 10 of 11 changes over 0.1 eV. Lone atoms' binding, nearly all on metals, had a median error of 26% (0.53 eV; always guessing the measured median gives 15%), too strong in 21 of 26, with the right sign in 48 of 62 changes over 0.1 eV. Whether the flat cluster of six is the lower gave the observed wetting in 50 of 59 pairs, and wrongly said 'wets' in 9 and 'does not wet' in 0, while guessing that metals alone are wetted gets 50. No nitride, silica or passivated face was among these. The search can miss a form's lowest cluster, and the slab, its mesh or a sheet's cell can be too small. A search of twice the effort from another seed, on 25 random pairs whose surface mostly stays intact, ended over 0.1 eV lower for 8 of 129 structures and as much higher for 1 (by at most 1.2 eV, or 11% of that one's binding against free atoms). It found 6 forms that the first hadn't, and missed 3. With a denser mesh (and a metal one layer thicker) or a wider sheet, the binding per atom of 12 clusters of four against free atoms moved by at most 0.09 eV (2%). Heaped less flat moved by at most 0.11 eV (10% of its mean size), but for one case whose new search missed the lowest heap, by 2.0 eV."], "members": [{"member": "5 atoms", "r²SCAN+rVV10": 1.18, "RPBE": 0.98}, {"member": "6 atoms", "r²SCAN+rVV10": 1.11, "RPBE": 1.04}], "agreement": {"margin": 0.05, "RPBE against r²SCAN+rVV10": {"on_each_member's_sign": {"agree": 2, "disagree": 0}, "on_each_pair's_order": {"agree": 0, "disagree": 1}, "mean_difference": -0.135, "mean_absolute_difference_as_percent_of_the_mean_size": 11.8, "mean_absolute_difference_in_changes_between_members_as_percent_of_their_mean_size": 185.7}}}]}